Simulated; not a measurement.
{"formula": "FrGdHgS3", "space_group": "Cmcm", "property": "band gap", "method": {"name": "HSE06, without phonons or spin–orbit coupling, but for the values that name the coupling", "program": "dft", "known_error": "In our tests on 150 semiconductors to which it gave 1 to 4 eV, HSE06 missed the measured gap by 0.3 eV on average, and was up to about 1 eV too narrow in ionic ones."}, "notes": ["Whether the gap is direct is judged in the zone of the magnetic cell, which is twice as large as the crystal's primitive cell and folds its bands.", "That is with the moments along c, and is only an estimate, since a magnet's band edges may be other states in the two methods.", "The remaining notes are on the crystal's structure and ground state.", "Nearly all the compounds of Fr from which the hull is built are copies of like elements' compounds, so a missing competing phase is likelier than usual.", "r²SCAN+rVV10 can choose the wrong magnetic order, or give one to a crystal that really has none."], "structure": {"cell": {"a": 4.153, "b": 15.654, "c": 10.74}, "sites": [["Fr", "4c", 0, 0.2632, 0.25], ["Gd", "4a", 0, 0, 0], ["Hg", "4c", 0, 0.5531, 0.25], ["S", "4c", 0, 0.9474, 0.25], ["S", "8f", 0, 0.3824, 0.5404]], "relaxed_in": "r²SCAN+rVV10", "starting_structure": "a guess, made by putting other elements into a structure that a learned potential had relaxed, and scaling its cell"}, "values": {"band_gap_eV": 2.93, "gap_type": "direct", "least_direct_gap_eV": 2.93, "band_gap_with_spin_orbit_eV": 2.9}, "ground_state": {"method": "r²SCAN+rVV10", "program": "dft", "energy_above_hull_meV_per_atom": 0, "band_gap_eV": 2.32, "band_gap_with_spin_orbit_eV": 2.29, "magnetic_order": "antiferromagnetic"}, "notes_on_the_results": {"notes": ["The gap with spin–orbit coupling is HSE06's, less the 0.03 eV that the coupling takes from the gap in r²SCAN+rVV10 on this structure."]}, "run_times": {"this_property": ["HSE06 single point (24 atoms, 6 k-points, spin-polarised): 42 s on 32 vCPUs (Intel Xeon)."]}}